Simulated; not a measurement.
{"series": "The 180° wall on (100), in bulk KNbO₃ that is strained across its polar axis", "what_changes": "the biaxial strain", "about": "These values are gathered from the members' own records, and the series may have further members that aren't given here. A pair of members is compared in the methods that have both. The methods disagree on it if two put it in opposite orders, each by more than any stated margin, and it's otherwise too close to tell if one is within that margin. Signs are counted likewise. A percentage is null where the mean size is within the margin. Agreement between methods doesn't show that they're right.", "quantities": [{"quantity": "the wall's energy, in mJ/m²", "methods_and_checks": ["Plane-wave PAW DFT at 0 K in the DFT code. r²SCAN+rVV10, r²SCAN and PBEsol each have their own structures, and the LDA and HSE06 are single points on the first's. No directly measured wall energy was found to check these against."], "members": [{"member": "−3%", "r²SCAN+rVV10": 42.2, "r²SCAN": 54.4, "PBEsol": 43.8, "LDA": 42.4, "HSE06": 38.7}, {"member": "−2%", "r²SCAN+rVV10": 26.2, "r²SCAN": 30.9, "PBEsol": 26.1, "LDA": 26.8, "HSE06": 24.9}, {"member": "−1%", "r²SCAN+rVV10": 16.9, "r²SCAN": 19.6, "PBEsol": 16.8, "LDA": 17.6, "HSE06": 16.9}], "agreement": {"margin": 2.0, "all methods": {"on_each_member's_sign": {"agree": 3, "disagree": 0}, "on_each_pair's_order": {"agree": 3, "disagree": 0}}, "r²SCAN against r²SCAN+rVV10": {"on_each_member's_sign": {"agree": 3, "disagree": 0}, "on_each_pair's_order": {"agree": 3, "disagree": 0}, "mean_difference": 6.53, "mean_absolute_difference_as_percent_of_the_mean_size": 23.0, "mean_absolute_difference_in_changes_between_members_as_percent_of_their_mean_size": 37.5}, "PBEsol against r²SCAN+rVV10": {"on_each_member's_sign": {"agree": 3, "disagree": 0}, "on_each_pair's_order": {"agree": 3, "disagree": 0}, "mean_difference": 0.467, "mean_absolute_difference_as_percent_of_the_mean_size": 2.1, "mean_absolute_difference_in_changes_between_members_as_percent_of_their_mean_size": 6.7}, "LDA against r²SCAN+rVV10": {"on_each_member's_sign": {"agree": 3, "disagree": 0}, "on_each_pair's_order": {"agree": 3, "disagree": 0}, "mean_difference": 0.5, "mean_absolute_difference_as_percent_of_the_mean_size": 1.8, "mean_absolute_difference_in_changes_between_members_as_percent_of_their_mean_size": 2.0}, "HSE06 against r²SCAN+rVV10": {"on_each_member's_sign": {"agree": 3, "disagree": 0}, "on_each_pair's_order": {"agree": 3, "disagree": 0}, "mean_difference": -1.6, "mean_absolute_difference_as_percent_of_the_mean_size": 5.6, "mean_absolute_difference_in_changes_between_members_as_percent_of_their_mean_size": 13.8}}}, {"quantity": "the barrier to one step of the whole wall, in mJ/m²", "methods_and_checks": ["Plane-wave PAW DFT at 0 K in the DFT code. r²SCAN+rVV10, r²SCAN and PBEsol each have their own structures, and the LDA and HSE06 are single points on the first's. These barriers are for a periodic cell, and none has been checked against a measurement. In AlN eight defects' effects on one changed by 100% of their mean size, on average, in a cell of twice the area."], "members": [{"member": "−3%", "note": "In r²SCAN+rVV10: The band didn't fully converge, and the largest force at its top is 0.01 eV/Å. In r²SCAN: The band didn't fully converge, and the largest force at its top is 0.02 eV/Å. In PBEsol: The band didn't fully converge, and the largest force at its top is 0.03 eV/Å.", "r²SCAN+rVV10": 327.8, "r²SCAN": 574.0, "PBEsol": 369.5, "LDA": 318.0, "HSE06": 380.5}, {"member": "−2%", "note": "In r²SCAN+rVV10: The band didn't fully converge, and the largest force at its top is 0.01 eV/Å. In r²SCAN: The band didn't fully converge, and the largest force at its top is 0.03 eV/Å. In PBEsol: The band didn't fully converge, and the largest force at its top is 0.02 eV/Å.", "r²SCAN+rVV10": 170.0, "r²SCAN": 258.7, "PBEsol": 170.7, "LDA": 162.5, "HSE06": 210.8}, {"member": "−1%", "note": "In r²SCAN+rVV10: The band didn't fully converge, and the largest force at its top is 0.03 eV/Å. In r²SCAN: The band didn't converge, so no barrier that rests on it is given. In PBEsol: The band didn't fully converge, and the largest force at its top is 0.01 eV/Å.", "r²SCAN+rVV10": 93.1, "PBEsol": 88.2, "LDA": 87.4, "HSE06": 125.0}], "agreement": {"margin": 2.0, "all methods": {"on_each_member's_sign": {"agree": 3, "disagree": 0}, "on_each_pair's_order": {"agree": 3, "disagree": 0}}, "PBEsol against r²SCAN+rVV10": {"on_each_member's_sign": {"agree": 3, "disagree": 0}, "on_each_pair's_order": {"agree": 3, "disagree": 0}, "mean_difference": 12.5, "mean_absolute_difference_as_percent_of_the_mean_size": 8.0, "mean_absolute_difference_in_changes_between_members_as_percent_of_their_mean_size": 19.9}, "LDA against r²SCAN+rVV10": {"on_each_member's_sign": {"agree": 3, "disagree": 0}, "on_each_pair's_order": {"agree": 3, "disagree": 0}, "mean_difference": -7.67, "mean_absolute_difference_as_percent_of_the_mean_size": 3.9, "mean_absolute_difference_in_changes_between_members_as_percent_of_their_mean_size": 1.7}, "HSE06 against r²SCAN+rVV10": {"on_each_member's_sign": {"agree": 3, "disagree": 0}, "on_each_pair's_order": {"agree": 3, "disagree": 0}, "mean_difference": 41.8, "mean_absolute_difference_as_percent_of_the_mean_size": 21.2, "mean_absolute_difference_in_changes_between_members_as_percent_of_their_mean_size": 8.9}, "r²SCAN against r²SCAN+rVV10": {"on_each_member's_sign": {"agree": 2, "disagree": 0}, "on_each_pair's_order": {"agree": 1, "disagree": 0}, "mean_difference": 167.0, "mean_absolute_difference_as_percent_of_the_mean_size": 67.3, "mean_absolute_difference_in_changes_between_members_as_percent_of_their_mean_size": 99.8}}}]}